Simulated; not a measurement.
{"step": "cyclo[C(O)CCHCHCH]* → CHCHCHCCO*", "face": "Cu(111)", "method": "r²SCAN+rVV10 single points in two plane-wave PAW programs, our DFT code and VASP 6.6.1 (at 600 eV, mostly on its GW or hard potentials, with real-space projectors and from a rough start in RPBE), on a saddle and the minima on its two sides, as rev-vdW-DF2 made them from a learned potential's path. They share the slab of 64 atoms, the k-mesh and the smearing. Both values are without spin, so that they can be compared. rev-vdW-DF2 found no moment at the saddle, though r²SCAN may have a lower, magnetic state. The minima needn't be the lowest states of the reactants and products, and a star marks what is adsorbed. This tests the programs, and says nothing of the functional's own error.", "bonded": {"before": "O to 2 Cu; C to 1 Cu (×3); C to 2 Cu", "top": "C to 1 Cu (×3); C to 2 Cu (×2)", "after": "C to 3 Cu (×2); C to 1 Cu (×2)"}, "top_above_the_minimum_before_it_eV": {"our DFT code": 1.462, "VASP": 1.469, "difference": "0.007 eV, 0.5% of their mean size"}, "top_above_the_minimum_after_it_eV": {"our DFT code": 0.673, "VASP": 0.671, "difference": "0.002 eV, 0.3% of their mean size"}, "run_times": ["r²SCAN+rVV10 single point on a slab in our DFT code, with a search for lower electronic states, 3 runs (73 atoms): 156 to 245 s each on 16 vCPUs (AMD EPYC)."]}